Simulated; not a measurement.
{"formula": "Zr3V2Ga6", "space_group": "Pmmn", "property": "orbital make-up of the electronic states", "method": {"name": "r²SCAN, with Löwdin's projections of the states", "program": "our DFT code", "known_error": "In our tests on 61 crystals, our DFT code and VASP agreed within 0.05 eV on a centre and 1 point on a share nine times in ten, but another choice of orbitals often changes a share by 10 to 60% of itself, and typically moves a centre by 0.1 eV, or by 0.3 for an early metal's d and 0.7 for a metal's p."}, "notes": ["Our DFT code projects the states on free atoms' orbitals, made orthogonal by Löwdin's method, and our own script averages over energy, so counts and shares are approximate.", "A shell's centre is the mean energy of the middle 80% of its filled states, over all its element's atoms, and its marks are the means around their 10% and 90% points. Its count includes its share of the bonds, so a formally empty shell has one too.", "Energies are from the Fermi level, and states are counted down to −17 eV. A shell may have gaps between its marks, so its centre is a mean and needn't be a level. Weight in a distant band can pull a mark far out, and the centre too.", "Densities of states are of both spins, and are converged to about 5%, except beside narrow peaks and in dips. Those at the Fermi level are averaged over about 0.1 eV, so beside a steep edge they take in its tail.", "The rest of the states lies in shells that aren't named, such as most elements' outer s, or in no orbital, as between the atoms. Most metals' empty p shells aren't projected on, so their neighbours' counts and shares take in part of that weight."], "caution": "The crystal's structure or ground state is in some doubt; see the notes after the results.", "structure": {"origin_choice": 2, "cell": {"a": 5.448, "b": 8.868, "c": 7.799}, "sites": [["Zr", "2a", 0.25, 0.25, 0.2262], ["Zr", "4e", 0.25, 0.529, 0.6468], ["V", "4c", 0, 0, 0], ["Ga", "2a", 0.25, 0.25, 0.8688], ["Ga", "2b", 0.25, 0.75, 0.9281], ["Ga", "4e", 0.25, 0.5605, 0.273], ["Ga", "4f", 0.0097, 0.25, 0.5468]], "relaxed_in": "r²SCAN", "starting_structure": "a guess, made by putting other elements into another crystal's structure, and relaxing or resizing it with learned potentials"}, "values": {"filled_shells": {"Zr 4d": {"electrons_per_atom": 3.1, "centre_eV": -2.05, "lower_mark_eV": -5.7, "upper_mark_eV": -0.5}, "V 3d": {"electrons_per_atom": 3.9, "centre_eV": -1.44, "lower_mark_eV": -3.5, "upper_mark_eV": -0.5}, "Ga 4s": {"electrons_per_atom": 1.1, "centre_eV": -6.6, "lower_mark_eV": -9.7, "upper_mark_eV": -3.3}, "Ga 4p": {"electrons_per_atom": 2.2, "centre_eV": -3.04, "lower_mark_eV": -7.6, "upper_mark_eV": -0.9}}, "states_at_the_fermi_level_per_eV_per_atom": 0.4, "mean_states_per_eV_per_atom_in_ranges_from_the_fermi_level": {"−1.5 to 0 eV": 0.71, "−0.3 to 0 eV": 0.41, "0 to 0.3 eV": 0.39, "0 to 1.5 eV": 0.5}, "shares_at_the_fermi_level_percent": {"Zr 4d": 42, "V 3d": 31, "Ga 4p": 21, "Ga 4s": 2, "the rest": 4}, "states_at_the_fermi_level_per_eV_per_atom_of_its_element": {"Zr 4d": 0.61, "V 3d": 0.68, "Ga 4s": 0.014, "Ga 4p": 0.16}}, "ground_state": {"method": "r²SCAN", "program": "our DFT code", "energy_above_hull_meV_per_atom": 15, "magnetic_order": "antiferromagnetic"}, "notes_on_the_results": {"notes": ["Within 1.5 eV of the Fermi level the density of states, per eV and atom and averaged over about 0.1 eV, is highest (1.02) at −1.25 eV. It stays above half of that from −2.38 to −0.43 eV, which reaches beyond those 1.5 eV. Within 1.5 eV of the Fermi level it is lowest (0.35) at +0.30 eV.", "The remaining notes are on the crystal's structure and ground state.", "Only some starts reach its moments, and DFT often gives such a metal moments that the real one lacks, so this one's may not be real."]}, "run_times": {"this_property": ["Our DFT code, r²SCAN single point with density of states (22 atoms, 140 k-points, 864-point k-mesh for the density of states, spin-polarised): 11 min on 16 vCPUs (AMD EPYC)."]}}